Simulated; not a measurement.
{"series": "Local modes of Si on a site of Al paired with another defect, in θ-Al₂O₃", "what_changes": "the partner, with the pair's charge", "about": "These values are gathered from the members' own records, and the series may have further members that aren't given here. A pair of members is compared in the methods that have both. The methods disagree on it if two put it in opposite orders, each by more than any stated margin, and it's otherwise too close to tell if one is within that margin. Signs are counted likewise. A percentage is null where the mean size is within the margin. Agreement between methods doesn't show that they're right.", "quantities": [{"quantity": "the harmonic wavenumber of the highest local vibrational mode of the defect's light atoms and their neighbours, in cm⁻¹", "methods_and_checks": ["Plane-wave PAW DFT in VASP, by finite displacements, in cells of 64 to 224 sites. Each method relaxes the defect itself, on one fixed lattice. A mode counts as local only outside the host's phonon bands, so a defect with none may still vibrate faster than one whose mode lies in a gap between them. Another method's value is for the mode that is highest in r²SCAN, though it may not be that method's own highest. It's r²SCAN's value times their ratio, which may be from a smaller cell or fewer k-points. A small v is a vacancy. For modes of heavier atoms, r²SCAN passed a check against 45 measured lines in semiconductors, with none in an oxide. It found no mode for one. Its harmonic values of the rest were 2.0% off on average and 9% at worst, and its changes between defects in one host were 8% off, with the right sign in 269 of the 270 that were over 3%. HSE06 was about 2% off, and PBEsol and RPBE 3 to 4% too low."], "members": [{"member": "Si_Al–v_Al(-2)", "note": "In r²SCAN no such mode was found."}, {"member": "Si_Al–v_O(+1)", "note": "In r²SCAN no such mode was found."}, {"member": "Si_Al–v_O(-1)", "note": "In r²SCAN no such mode was found."}, {"member": "Si_Al–v_O(0)", "note": "In r²SCAN no such mode was found."}, {"member": "Mg_Al–Si_Al(0)", "note": "In r²SCAN it lies 5% above the host's phonon bands, but so near them that the longest longitudinal optical waves, which the cell lacks, may reach it. The light atom with the largest share is Si (35%), which is nearest to O at 1.61 Å and O at 1.64 Å.", "r²SCAN": 999.0, "HSE06": 1006.0, "PBEsol": 980.0, "RPBE": 982.0}, {"member": "Si_Al–Si_Al(-2)", "note": "In r²SCAN it lies 5% above the host's phonon bands, but so near them that the longest longitudinal optical waves, which the cell lacks, may reach it. The light atom with the largest share is Si (16%), which is nearest to O at 1.63 Å and O at 1.68 Å.", "r²SCAN": 1005.0, "HSE06": 1009.0, "PBEsol": 976.0, "RPBE": 983.0}, {"member": "Si_Al–Si_Al(0)", "note": "In r²SCAN no such mode was found."}, {"member": "Ga_Al–Si_Al(+1)", "note": "In r²SCAN no such mode was found."}, {"member": "Ga_Al–Si_Al(-1)", "note": "In r²SCAN it lies 10% above the host's phonon bands. The light atom with the largest share is Si (11%), which is nearest to O at 1.65 Å and O at 1.73 Å.", "r²SCAN": 1052.0, "HSE06": 1052.0, "PBEsol": 1021.0, "RPBE": 1028.0}, {"member": "Hf_Al–Si_Al(-1)", "note": "In r²SCAN no such mode was found."}, {"member": "Hf_Al–Si_Al(-2)", "note": "In r²SCAN no such mode was found."}, {"member": "Hf_Al–Si_Al(0)", "note": "In r²SCAN no such mode was found."}], "agreement": {"margin": 10.0, "all methods": {"on_each_member's_sign": {"agree": 3, "disagree": 0}, "on_each_pair's_order": {"agree": 2, "disagree": 0, "too_close_to_tell": 1}}, "HSE06 against r²SCAN": {"on_each_member's_sign": {"agree": 3, "disagree": 0}, "on_each_pair's_order": {"agree": 2, "disagree": 0, "too_close_to_tell": 1}, "mean_difference": 3.67, "mean_absolute_difference_as_percent_of_the_mean_size": 0.4, "mean_absolute_difference_in_changes_between_members_as_percent_of_their_mean_size": 13.2}, "PBEsol against r²SCAN": {"on_each_member's_sign": {"agree": 3, "disagree": 0}, "on_each_pair's_order": {"agree": 2, "disagree": 0, "too_close_to_tell": 1}, "mean_difference": -26.3, "mean_absolute_difference_as_percent_of_the_mean_size": 2.6, "mean_absolute_difference_in_changes_between_members_as_percent_of_their_mean_size": 22.6}, "RPBE against r²SCAN": {"on_each_member's_sign": {"agree": 3, "disagree": 0}, "on_each_pair's_order": {"agree": 2, "disagree": 0, "too_close_to_tell": 1}, "mean_difference": -21.0, "mean_absolute_difference_as_percent_of_the_mean_size": 2.1, "mean_absolute_difference_in_changes_between_members_as_percent_of_their_mean_size": 13.2}}}]}